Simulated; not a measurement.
{"material": "P6₃/mmc Ti₃AlC₂(0001) on Cmc2₁ Al₄CO₄(110)", "family": "metals on semiconductors and insulators", "design": {"substrate": "Al4CO4", "film": "Ti3AlC2", "fit": 1}, "method": "One abrupt interface between two stoichiometric slabs in vacuum, at 0 K, with the film strained to the substrate. Indices are on the axes of each space group's standard setting. Each crystal was relaxed beforehand in r²SCAN+rVV10 in VASP. The learned potential PET-MAD ranked its faces and endings, and with D3 chose the arrangement, and but for magnetic metals and some other magnets set the film's thinning and inner displacements and each slab's far face, which DFT holds as they are. r²SCAN+rVV10 in our DFT code (PAW, 480 eV, dipole correction) relaxed up to 6 Å on each side of the interface, and the same atoms of each slab alone, for up to three pairs of endings. The values are those of the pair with the highest work of separation less the cost of its two cuts, which is the potential's less what the bare slabs gain in DFT. Band edges are those of the unstrained bulk crystals in HSE06, plus any spin–orbit shift from r²SCAN in VASP, lined up by the atoms' potentials in each slab's middle, and followed to the interface along any field there.", "check_against_measurements": {"summary": "The barriers were compared with published measurements on 249 pairs, whatever face was measured and with a pair's two barriers related by its measured gap, and were 0.45 eV off for electrons and 0.53 for holes (root mean square), with the largest misses on wide gaps. Their differences between two substrates under one metal beat predicting none, though for electrons only narrowly without the gaps of over 5 eV, but those between two metals on one substrate didn't: they were 0.44 eV off against 0.38, though 70% of those measured at 0.2 eV or more had the right sign. The works were compared with those of 62 pairs, mostly from liquid drops on ceramics or glass and then raised by 28% (the median by which the solid metals' calculated surface energies exceed their liquids' measured surface tensions), and were 0.76 J/m² too high on average, most of all on nitrides, SiC and diamond, and their differences were worse than predicting none (1.04 against 0.54 J/m²). The dipole is unchecked. Where two metals' barriers were calculated to differ by 0.65 eV or more, the measured difference was typically a third of that, so a ranking of metals is the calculation's, and may not hold in real contacts. The 25 electron barriers that were calculated at 0.6 eV or less, with 1.5 eV or more for holes, were 0.5 eV too low on average. About a fifth of the library was added after this comparison: most of its magnets, ordered alloys and semimetals, every crystal of over 24 atoms, and those with Pr, Nd or a noble gas. Eleven electron barriers with those metals, seven of them Cr's, were then 0.77 eV off, or 0.43 without Cr on BN, which was 2.2 eV too low. Three more were stopped unfinished.", "properties": {"electron barrier": {"bar": "missed, with an error in a change of substrate of 0.63 eV, against a bar of 0.40 and 1.31 for predicting no change", "least_change_taken_as_resolved": "0.65 eV"}, "hole barrier": {"bar": "missed, with an error in a change of substrate of 0.80 eV, against a bar of 0.40 and 1.71 for predicting no change", "least_change_taken_as_resolved": "0.8 eV"}}, "failed": {"a barrier's change between two metals on one substrate": "an error of 0.44 eV, against a bar of 0.40 and 0.38 for predicting no change", "work of separation": "an error in a change of 1.04 J/m², against a bar of 0.45 and 0.54 for predicting no change"}}, "known_limit": "Against measurements of liquid metals on crystals with a gap, this method's works of separation did worse than predicting no change. They are those of ideal, clean faces, and can be many times the measured ones, above all on diamond, SiC and nitrides.", "warnings": ["Nothing tests how far the two crystals would react in time, or whether this interface could be grown. Other faces, endings or oxygen contents can give very different values."], "substrate": {"formula": "Al4CO4", "space_group": "Cmc2_1", "lattice_lengths_A": [5.732, 8.5, 9.073], "face": "(110)", "cells_in_the_ending": 1, "outer_planes_before_relaxing": "O, Al₂ at 0.7 Å, O at 1.2 Å, CO₂ at 1.8 Å", "on_the_relaxed_bare_face": "each element's outermost atom lies at a depth of 0.0 Å for O, 0.8 Å for Al and 1.8 Å for C", "hse06_gap_eV": 5.21, "r2scan_rvv10_gap_without_spin_orbit_coupling_eV": 4.27, "spin_orbit_coupling_included": false, "bare_ionisation_energy_eV": 7.4, "bare_electron_affinity_eV": 2.19}, "film": {"formula": "Ti3AlC2", "space_group": "P6_3/mmc", "lattice_lengths_A": [3.067, 3.067, 18.604], "face": "(0001)", "cells_in_the_ending": 1, "outer_planes_before_relaxing": "Ti, C at 1.1 Å, Ti at 2.4 Å", "on_the_relaxed_bare_face": "each element's outermost atom lies at a depth of 0.0 Å for Ti, 1.1 Å for C and 7.1 Å for Al", "note": "The lattice lengths are the unstrained crystal's, and the bare levels the strained film's.", "bare_work_function_eV": 4.86}, "fit": "6 cells of Ti₃AlC₂(0001) on 1 of Al₄CO₄(110), with [1-100] along [1-10], in 46.5 Å² and 144 atoms; the film is strained by −1.4% and −3.5% in the plane and +1.4% along its normal", "values": {"electron_barrier_eV": 1.75, "hole_barrier_eV": 3.46, "work_of_separation_J_per_m2": 1.79, "shortest_distance_across_A": 2.09, "interface_dipole_eV": 0.92}, "standard_errors": {}, "definitions": {"electron_barrier_eV": "The substrate's conduction edge less the Fermi level.", "hole_barrier_eV": "The Fermi level less the substrate's valence edge.", "work_of_separation_J_per_m2": "The energy to part the interface into two relaxed slabs, with the film still strained.", "shortest_distance_across_A": "The shortest distance between an atom of the substrate and one of the film.", "interface_dipole_eV": "How far joining raises the film's levels against the substrate's, from where a common vacuum level puts them."}, "search": ["the learned potential PET-MAD, with D3's dispersion, relaxed 32 placings of 2 pairs of endings, and has a work of separation of 2.11 J/m² for this one", "Al₄CO₄ ends, before relaxing and in one cell of its face, in O, Al₂ at 0.7 Å, O at 1.2 Å, CO₂ at 1.8 Å", "Ti₃AlC₂ ends, before relaxing and in one cell of its face, in Ti, C at 1.1 Å, Ti at 2.4 Å"], "other_endings": ["in the same DFT with Ti₃AlC₂ ending in Al, Ti at 2.3 Å, which ranks 0.72 J/m² behind: electron barrier 2.25 eV, hole barrier 2.96 eV, dipole −0.08 eV and work of separation 1.10 J/m², with a bare work function of 4.36 eV for Ti₃AlC₂ and Al–O nearest across (its joined cell's furthest atom, of Al, moved 0.69 Å)"], "bonding": "shortest distance across 2.09 Å (Ti–O, the film's atom first); contacts within 1.17 times their covalent radii and 0.7 Å of both atoms' shortest: Ti–O 6.5 per nm² at 2.09–2.43 Å, Ti–Al 15.1 per nm² at 2.52–3.11 Å", "structure": {"cell_A": [[5.126, 0.0, 0.0], [0.0, 9.073, 0.0], [0.0, 0.0, 50.4]], "symbols": "O Al Al O C O O Al Al Al Al O O C O Al Al O O Al Al O C O O Al Al Al Al O O C O Al Al O O Al Al O C O O Al Al Al Al O O C O Al Al O O Al Al O C O O Al Al Al Al O O C O Al Al O Al Ti C Ti C Ti Al Ti C Ti C Ti Al Ti C Ti C Ti Al Ti C Ti C Ti Al Ti C Ti C Ti Al Ti C Ti C Ti Al Ti C Ti C Ti Al Ti C Ti C Ti Al Ti C Ti C Ti Al Ti C Ti C Ti Al Ti C Ti C Ti Al Ti C Ti C Ti", "substrate_atoms": 72, "positions_from_the_learned_potential_A": [[0.47, 2.81, 6.71], [4.39, 1.92, 7.54], [1.53, 3.63, 7.74], [4.77, 0.34, 8.0], [3.12, 2.97, 8.53], [3.07, 6.01, 8.67], [0.58, 4.89, 8.57], [1.47, 6.34, 9.12], [4.0, 4.62, 9.14], [4.9, 9.05, 9.68], [2.47, 1.87, 9.97], [3.26, 0.31, 10.35], [0.74, 1.4, 10.38], [0.73, 7.49, 10.38], [4.22, 4.81, 10.94], [2.17, 8.34, 11.35], [4.78, 6.43, 11.53], [2.46, 2.72, 11.54], [3.3, 7.24, 12.12], [0.98, 1.89, 12.13], [3.6, 3.8, 12.31], [1.6, 0.3, 12.74], [5.04, 2.94, 13.29], [5.04, 5.94, 13.29], [2.53, 4.84, 13.36], [3.31, 6.43, 13.71], [0.85, 4.53, 13.92], [1.71, 9.06, 14.5], [4.38, 1.9, 14.72], [0.03, 0.3, 15.06], [2.65, 1.41, 15.13], [2.66, 7.48, 15.14], [0.96, 4.84, 15.69], [4.09, 8.34, 16.11], [1.58, 6.43, 16.29], [4.4, 2.71, 16.31], [0.09, 7.24, 16.87], [2.91, 1.9, 16.89], [0.4, 3.8, 17.07], [3.53, 0.3, 17.49], [1.83, 2.94, 18.04], [1.84, 5.94, 18.04], [4.45, 4.84, 18.11], [0.11, 6.43, 18.46], [2.77, 4.53, 18.68], [3.63, 9.06, 19.26], [1.17, 1.9, 19.47], [1.96, 0.3, 19.82], [4.57, 1.41, 19.89], [4.58, 7.48, 19.89], [2.96, 4.77, 20.47], [0.9, 8.32, 20.85], [3.57, 6.37, 21.04], [1.16, 2.73, 21.06], [2.05, 7.17, 21.53], [4.77, 1.94, 21.63], [2.33, 3.74, 21.86], [0.28, 0.35, 22.16], [3.73, 2.91, 22.91], [3.78, 5.9, 22.86], [1.25, 4.78, 22.88], [2.03, 6.37, 23.12], [4.72, 4.44, 23.52], [0.39, 0.16, 23.9], [3.09, 2.2, 24.64], [4.03, 0.52, 24.74], [1.58, 1.19, 24.75], [1.25, 7.58, 24.3], [4.96, 4.79, 25.31], [2.59, 8.64, 25.13], [0.05, 6.58, 25.26], [3.57, 7.19, 25.74], [2.44, 2.88, 43.69], [4.16, 2.88, 41.42], [3.31, 4.39, 40.31], [2.46, 2.88, 39.01], [4.17, 2.88, 37.71], [3.32, 4.39, 36.6], [2.47, 2.88, 34.3], [3.32, 4.39, 32.01], [4.17, 2.87, 30.9], [2.44, 2.87, 29.56], [3.25, 4.37, 28.3], [4.1, 2.95, 27.18], [2.44, 5.9, 43.69], [4.16, 5.9, 41.42], [3.31, 7.41, 40.31], [2.46, 5.9, 39.01], [4.17, 5.9, 37.71], [3.32, 7.42, 36.6], [2.47, 5.9, 34.3], [3.32, 7.41, 32.01], [4.17, 5.89, 30.92], [2.44, 5.88, 29.62], [3.33, 7.44, 28.43], [4.12, 5.92, 27.35], [5.0, 4.39, 43.69], [1.6, 4.39, 41.42], [0.75, 5.9, 40.31], [5.02, 4.39, 39.01], [1.61, 4.39, 37.71], [0.76, 5.9, 36.6], [5.04, 4.39, 34.3], [0.76, 5.9, 32.01], [1.6, 4.37, 30.91], [5.02, 4.37, 29.61], [0.74, 5.89, 28.37], [1.5, 4.42, 27.12], [2.44, 8.93, 43.69], [4.16, 8.93, 41.42], [3.31, 1.36, 40.31], [2.46, 8.93, 39.01], [4.17, 8.93, 37.71], [3.32, 1.37, 36.6], [2.47, 8.93, 34.3], [3.32, 1.36, 32.01], [4.18, 8.94, 30.91], [2.47, 8.96, 29.6], [3.32, 1.36, 28.23], [4.19, 8.85, 27.2], [5.0, 7.41, 43.69], [1.6, 7.41, 41.42], [0.75, 8.92, 40.31], [5.02, 7.42, 39.01], [1.61, 7.41, 37.71], [0.76, 8.93, 36.6], [5.04, 7.41, 34.3], [0.76, 8.92, 32.01], [1.62, 7.42, 30.92], [5.05, 7.42, 29.63], [0.77, 8.92, 28.28], [1.67, 7.39, 27.24], [5.0, 1.36, 43.69], [1.6, 1.36, 41.42], [0.75, 2.88, 40.31], [5.02, 1.37, 39.01], [1.61, 1.37, 37.71], [0.76, 2.88, 36.6], [5.04, 1.36, 34.3], [0.76, 2.88, 32.01], [1.61, 1.37, 30.9], [5.03, 1.38, 29.55], [0.75, 2.88, 28.19], [1.64, 1.33, 27.08]], "relaxed_positions_A": [[0.47, 2.81, 6.71], [4.39, 1.92, 7.54], [1.53, 3.63, 7.74], [4.77, 0.34, 8.0], [3.12, 2.97, 8.53], [3.07, 6.01, 8.67], [0.58, 4.89, 8.57], [1.47, 6.34, 9.12], [4.0, 4.62, 9.14], [4.9, 9.05, 9.68], [2.47, 1.87, 9.97], [3.26, 0.31, 10.35], [0.74, 1.4, 10.38], [0.73, 7.49, 10.38], [4.22, 4.81, 10.94], [2.17, 8.34, 11.35], [4.78, 6.43, 11.53], [2.46, 2.72, 11.54], [3.3, 7.24, 12.12], [0.98, 1.89, 12.13], [3.6, 3.8, 12.31], [1.6, 0.3, 12.74], [5.04, 2.94, 13.29], [5.04, 5.94, 13.29], [2.53, 4.84, 13.36], [3.31, 6.43, 13.71], [0.85, 4.53, 13.92], [1.71, 9.06, 14.5], [4.38, 1.9, 14.72], [0.03, 0.3, 15.06], [2.65, 1.41, 15.13], [2.66, 7.48, 15.14], [0.96, 4.84, 15.69], [4.09, 8.34, 16.11], [1.58, 6.43, 16.29], [4.4, 2.71, 16.31], [0.09, 7.24, 16.87], [2.91, 1.9, 16.89], [0.4, 3.8, 17.07], [3.53, 0.3, 17.49], [1.83, 2.94, 18.04], [1.84, 5.94, 18.04], [4.45, 4.84, 18.11], [0.11, 6.43, 18.46], [2.77, 4.53, 18.68], [3.63, 9.06, 19.26], [1.17, 1.9, 19.47], [1.96, 0.3, 19.82], [4.57, 1.41, 19.89], [4.58, 7.48, 19.89], [2.92, 4.79, 20.46], [0.91, 8.32, 20.84], [3.54, 6.39, 21.04], [1.14, 2.74, 21.05], [2.03, 7.18, 21.56], [4.79, 1.91, 21.65], [2.31, 3.76, 21.85], [0.39, 0.35, 22.18], [3.7, 2.9, 22.89], [3.78, 5.92, 22.83], [1.24, 4.79, 22.89], [2.04, 6.38, 23.15], [4.68, 4.44, 23.48], [0.45, 0.08, 23.92], [3.12, 2.04, 24.57], [3.93, 0.39, 24.38], [1.53, 1.19, 24.84], [1.33, 7.52, 24.46], [4.79, 4.73, 25.26], [2.68, 8.6, 25.25], [0.17, 6.41, 25.37], [3.85, 7.32, 26.01], [2.4, 2.87, 43.89], [4.12, 2.87, 41.63], [3.27, 4.38, 40.52], [2.42, 2.87, 39.22], [4.13, 2.87, 37.92], [3.28, 4.39, 36.81], [2.43, 2.87, 34.51], [3.28, 4.38, 32.22], [4.13, 2.86, 31.1], [2.41, 2.86, 29.79], [3.24, 4.36, 28.47], [4.07, 2.87, 27.4], [2.4, 5.9, 43.89], [4.12, 5.9, 41.63], [3.27, 7.41, 40.52], [2.42, 5.9, 39.22], [4.13, 5.9, 37.92], [3.28, 7.41, 36.81], [2.43, 5.9, 34.51], [3.28, 7.41, 32.22], [4.13, 5.89, 31.13], [2.41, 5.88, 29.85], [3.27, 7.42, 28.64], [4.12, 5.94, 27.55], [4.96, 4.38, 43.89], [1.56, 4.38, 41.63], [0.71, 5.9, 40.52], [4.98, 4.39, 39.22], [1.57, 4.38, 37.92], [0.72, 5.9, 36.81], [4.99, 4.38, 34.51], [0.72, 5.89, 32.22], [1.56, 4.37, 31.12], [4.98, 4.37, 29.82], [0.7, 5.89, 28.59], [1.5, 4.45, 27.39], [2.4, 8.92, 43.89], [4.12, 8.92, 41.63], [3.27, 1.36, 40.52], [2.42, 8.92, 39.22], [4.13, 8.92, 37.92], [3.28, 1.36, 36.81], [2.43, 8.92, 34.51], [3.28, 1.36, 32.22], [4.14, 8.93, 31.12], [2.42, 8.94, 29.83], [3.28, 1.37, 28.5], [4.11, 8.87, 27.49], [4.96, 7.41, 43.89], [1.56, 7.41, 41.63], [0.71, 8.92, 40.52], [4.98, 7.41, 39.22], [1.57, 7.41, 37.92], [0.72, 8.92, 36.81], [4.99, 7.41, 34.51], [0.72, 8.92, 32.22], [1.57, 7.41, 31.13], [5.01, 7.41, 29.85], [0.75, 8.91, 28.44], [1.63, 7.37, 27.45], [4.96, 1.36, 43.89], [1.56, 1.36, 41.63], [0.71, 2.87, 40.52], [4.98, 1.36, 39.22], [1.57, 1.36, 37.92], [0.72, 2.87, 36.81], [4.99, 1.36, 34.51], [0.72, 2.87, 32.22], [1.57, 1.36, 31.1], [4.99, 1.36, 29.79], [0.71, 2.87, 28.39], [1.64, 1.34, 27.26]], "largest_force_eV_per_A": 0.03}, "run_times": ["structure search with the learned potential PET-MAD and D3 (144 atoms): 313 s on 16 vCPUs (AMD EPYC).", "r²SCAN+rVV10 potentials and edges of a bulk crystal in our DFT code (18 atoms): 7 s on 16 vCPUs (AMD EPYC).", "HSE06 band edges of a bulk crystal in our DFT code (18 atoms): 10 s on 16 vCPUs (AMD EPYC).", "r²SCAN+rVV10 relaxation of a slab in our DFT code, 5 runs (72 to 144 atoms): 32 to 766 s each on 16 vCPUs (AMD EPYC).", "r²SCAN+rVV10 single point of a slab in our DFT code, 5 runs (72 to 144 atoms): 32 to 281 s each on 16 vCPUs (AMD EPYC, Intel Xeon)."]}